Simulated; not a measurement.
{"formula": "Ti3TaMo8", "space_group": "Immm", "property": "plasma frequency and Fermi velocity", "method": {"name": "r²SCAN", "program": "The DFT code and BoltzTraP2 26.3.1", "known_error": "In our tests on 28 metals, its plasma frequencies missed the measured ones by 13% in the median and were mostly too high, most of all in the magnets Fe and FeSn, at 1.7 and 2.6 times the measured."}, "notes": ["BoltzTraP2 interpolated the bands from 9708 irreducible k-points. The sums over the Fermi surface are at 300 K, without spin–orbit coupling. The plasma frequency is Drude's, unscreened. All electrons are taken to have one mean free path λ, which isn't calculated. Correlations that make electrons heavier are left out."], "structure": {"cell": {"a": 4.451, "b": 8.897, "c": 9.61}, "sites": [["Ti", "2a", 0, 0, 0], ["Ti", "4h", 0, 0.2516, 0.5], ["Ta", "2d", 0.5, 0, 0.5], ["Mo", "4i", 0, 0, 0.3269], ["Mo", "4j", 0.5, 0, 0.1721], ["Mo", "8l", 0, 0.2501, 0.1736]], "relaxed_in": "r²SCAN", "starting_structure": "a guess, made by putting other elements into another crystal's structure, and relaxing or resizing it with learned potentials"}, "values": {"plasma_frequency_eV": 5.73, "rms_fermi_velocity_1e5_m_per_s": 5.63, "resistivity_times_mean_free_path_1e-16_ohm_m2": 8.98, "lowest_plasma_frequency_eV": 4.35, "highest_plasma_frequency_eV": 6.53, "resistivity_times_mean_free_path_along_best_axis_1e-16_ohm_m2": 7.03, "resistivity_times_mean_free_path_along_worst_axis_1e-16_ohm_m2": 15.2}, "ground_state": {"method": "r²SCAN", "program": "dft", "energy_above_hull_meV_per_atom": 1, "magnetic_order": "none"}, "notes_on_the_results": {"notes": ["The plasma frequency is 6.53 eV along b, 6.07 along a and 4.35 along c, with a root mean square of 5.73. On their own k-mesh, these sums have 0.63 states per eV and atom at the Fermi level.", "The resistivity times λ is 7.03 × 10⁻¹⁶ Ω m² along b, 7.94 along a and 15.2 along c, with a harmonic mean of 8.98."]}, "run_times": {"this_property": ["r²SCAN single point with band energies, 23 runs (12 atoms, 288 k-points): from 13 s (bands at 78 k-points) to 45 s (bands at 1,079 k-points) on 16 vCPUs (AMD EPYC), summing to 13 min.", "BoltzTraP2, band interpolation and Boltzmann transport, 4 runs (12 atoms, 9 bands): from 6 s (78 irreducible k-points) to 14 s (1,319 irreducible k-points) on 4 vCPUs (AMD EPYC), summing to 34 s.", "BoltzTraP2, band interpolation and Boltzmann transport, 2 runs (12 atoms, 9 bands): 58 s (3,872 irreducible k-points) and 6.9 min (9,708 irreducible k-points) on 32 vCPUs (AMD EPYC).", "Together these used 7.8 vCPU-hours."]}}